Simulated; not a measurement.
{"property": "nucleation of a metal on a surface: a small cluster, flat against heaped", "metal": "Fe", "atoms": 6, "substrate": "α-cristobalite SiO₂(101) with 4.9 F per nm²", "series": ["Fe clusters on α-cristobalite SiO₂(101) with 4.9 F per nm², by the number of atoms", "Clusters of 6 atoms on α-cristobalite SiO₂(101) with 4.9 F per nm², by the metal", "Clusters of 6 Fe atoms, by the substrate"], "slab": "The slab was cut from the bulk crystal, with two sheets of tetrahedra. Its lowest layers are held at the bulk's places, and their cut bonds are capped with H. Its top was annealed with the learned potential PET-MAD-S 1.6, and r²SCAN+rVV10 then chose among several forms. Its cell has 104 atoms.", "method": "Plane-wave PAW DFT, with a dipole correction, a 2×2 k-mesh and 0.03 eV of Gaussian smearing, from which the energies are extrapolated to none. r²SCAN+rVV10 (cutoff 570 eV) chose the structures. PBEsol (510 eV) and rev-vdW-DF2 (510 eV) relaxed those again wherever they give a value, with no wider search. All are on r²SCAN+rVV10's lattice. HSE06+D3(BJ) (510 eV) gives single points on r²SCAN+rVV10's structures. In the DFT code each final energy had a search for lower electronic states with collinear spins, which doesn't try every magnetic order. There is no spin–orbit, zero-point or thermal term, and no vibrations were calculated. The free atom is in each method's lowest state, which needn't be the real atom's.", "search": "The learned potentials PET-MAD-S v1.6.0 and PET-OMat-S v1.0.0 (with D3) and a third one relaxed 594 random, grown and altered starts, some of them as deep as the lone adatom, and any that split or came within 4.3 Å of its periodic image was dropped. r²SCAN+rVV10 at 450 eV on a 1×1 k-mesh shifted off Γ began to relax 35 of their low structures, and went on with 15, of which 4 had the full settings. A potential also chose some of the relaxations' steps, but every structure here ends on DFT's own forces (at most 0.06 eV/Å, or 0.08 in the other relaxed methods).", "definitions": "A cluster is heaped if an atom sits on top of others, or stands over 1.2 Å above one and clearly further from the slab, so an upright one counts. Any other is called flat, and can be tilted, puckered or even three-dimensional. Either may be a saddle. One under which a bond of the slab has parted counts apart, as reacted. Reactions, alloying and defects weren't searched for. But for their difference, the energies are of the lower of flat and heaped, and a positive binding is a gain.", "known_errors": "This method missed our own marks against measurements. In r²SCAN+rVV10, dimers' binding on metals had a median error of 47% (0.09 eV; always guessing the measured median gives 34%), too strong in 6 of 14, with the right sign in 10 of 11 changes over 0.1 eV. Lone atoms' binding, nearly all on metals, had a median error of 26% (0.53 eV; always guessing the measured median gives 15%), too strong in 21 of 26, with the right sign in 48 of 62 changes over 0.1 eV. Whether the flat cluster of six is the lower gave the observed wetting in 50 of 59 pairs, and wrongly said 'wets' in 9 and 'does not wet' in 0, while guessing that metals alone are wetted gets 50. No nitride, silica or passivated face was among these. A search of twice the effort from another seed, on 25 random pairs of this sort, ended over 0.1 eV lower for 8 of 129 structures and as much higher for 1 (by at most 1.2 eV, or 11% of that one's binding against free atoms). It found 6 forms that the first hadn't, and missed 3. With a denser mesh (and a metal one layer thicker) or a wider sheet, the binding per atom of 12 clusters of four against free atoms moved by at most 0.09 eV (2%). Heaped less flat moved by at most 0.11 eV (10% of its mean size), but for one case whose new search missed the lowest heap, by 2.0 eV.", "doubts": ["Some of these results are doubtful; see the notes after them."], "energies_eV": {"binding per atom, against lone adatoms": {"r²SCAN+rVV10": 2.41, "PBEsol": 3.08, "rev-vdW-DF2": 2.57, "HSE06+D3(BJ)": 1.5}, "binding of the last atom, against a lone adatom": {"r²SCAN+rVV10": 3.56, "PBEsol": 3.88, "rev-vdW-DF2": 3.32}, "energy per atom over the bulk metal": {"r²SCAN+rVV10": 2.29, "PBEsol": 2.48, "rev-vdW-DF2": 2.3}, "binding per atom, against free atoms": {"r²SCAN+rVV10": 2.6, "PBEsol": 3.18, "rev-vdW-DF2": 2.73, "HSE06+D3(BJ)": 1.72}, "binding against two clusters, of 4 and 2 atoms": {"r²SCAN+rVV10": 4.46, "PBEsol": 4.2, "rev-vdW-DF2": 3.97, "HSE06+D3(BJ)": 4.03}, "binding against two clusters, of 3 and 3 atoms": {"r²SCAN+rVV10": 5.11, "PBEsol": 4.66, "rev-vdW-DF2": 4.88}}, "agreement_on_the_sign": {"binding per atom, against lone adatoms": "all 4 methods agree"}, "forms_not_found": {"flat": "Of the flat structures that r²SCAN+rVV10 followed, 14 became heaped."}, "reacted_over_the_lowest_intact_in_r²SCAN+rVV10_eV": 0.05, "structures_in_r²SCAN+rVV10": {"surface_cell_ang": [[12.86, 0.0], [-2.05, 12.69]], "heaped": {"shape": "three-dimensional", "raised_atoms": 3, "distances_between_neighbours_ang": [2.33, 2.33, 2.33, 2.33, 2.33, 2.34, 2.35, 2.37, 2.45, 2.46, 2.53, 2.55, 3.07], "each_atom's_nearest_in_the_slab_ang": ["O 2.03", "O 2.40", "F 3.87", "Si 4.04", "F 2.05", "F 4.01"], "heights_over_the_clean_slab's_highest_atom_but_H_ang": [0.6, 0.46, 2.65, 2.74, 1.04, 2.2], "largest_move_of_a_slab_atom_but_H_ang": 1.6, "bader_charge_e": 1.0, "atoms'_Hirshfeld_moments_muB": [3.1, 3.1, 3.5, 3.4, 3.2, 3.5], "moment_of_the_cell_muB": 20.0, "highest_filled_and_lowest_empty_level_on_the_mesh_from_the_vacuum_eV": [-4.37, -3.55], "binding_within_the_cluster_lifted_off_and_frozen_eV": 14.41, "binding_of_that_frozen_cluster_to_the_slab_eV": 1.19, "distance_to_its_periodic_image_ang": 9.7, "atoms_from_its_middle_ang": ["Fe 0.17 1.44 -1.01", "Fe 0.55 -0.86 -1.16", "Fe -0.16 -1.43 1.03", "Fe -0.56 0.86 1.13", "Fe -1.63 -0.31 -0.58", "Fe 1.63 0.29 0.59"], "nearest_slab_atoms_ang": ["O 0.05 1.94 -2.98", "F -2.58 -0.45 -2.39", "O 1.22 -1.53 -3.36", "Si -1.30 0.73 -2.85", "F 2.40 -2.97 -1.63", "Si 2.59 -2.36 -3.08", "F -1.25 -3.52 -2.04", "Si 1.07 2.59 -4.03", "O -0.84 -0.18 -4.16"]}, "reacted": {"shape": "three-dimensional", "distances_between_neighbours_ang": [2.23, 2.32, 2.34, 2.34, 2.36, 2.37, 2.41, 2.41, 2.43, 2.43, 2.43, 2.5], "each_atom's_nearest_in_the_slab_ang": ["F 3.83", "Si 2.32", "F 2.19", "F 3.86", "F 2.17, O 2.40, F 2.44", "F 1.99"], "heights_over_the_clean_slab's_highest_atom_but_H_ang": [2.43, 0.69, 0.38, 2.57, 0.09, 1.12], "slab_bonds_parted": {"F–Si": 1}, "largest_move_of_a_slab_atom_but_H_ang": 3.81, "bader_charge_e": 1.27, "atoms'_Hirshfeld_moments_muB": [3.2, 2.5, 3.0, 3.3, 3.1, 2.9], "moment_of_the_cell_muB": 18.0, "highest_filled_and_lowest_empty_level_on_the_mesh_from_the_vacuum_eV": [-3.94, -3.38], "distance_to_its_periodic_image_ang": 9.7, "atoms_from_its_middle_ang": ["Fe 0.59 -1.13 1.21", "Fe -0.95 -0.64 -0.52", "Fe -1.11 1.56 -0.83", "Fe -0.76 0.86 1.35", "Fe 1.17 -1.42 -1.12", "Fe 1.07 0.78 -0.09"], "nearest_slab_atoms_ang": ["F 2.68 1.65 -0.86", "F 3.03 -0.44 -1.65", "F -0.90 3.69 -1.27", "Si -0.83 -0.65 -2.84", "O 0.17 -2.00 -3.23", "F 2.69 -3.25 -1.68", "Si 3.07 1.04 -2.48", "O 1.76 1.85 -3.02", "O -2.28 -1.13 -3.50", "O -0.42 3.08 -3.72", "Si -0.63 4.31 -2.73"]}}, "states_in_HSE06+D3(BJ)": {"heaped": {"moment_of_the_cell_muB": 20.0, "highest_filled_and_lowest_empty_level_on_the_mesh_from_the_vacuum_eV": [-4.68, -2.79]}, "clean slab": {"band_edges_from_the_vacuum_on_a_2x2_mesh_through_Gamma_eV": [-10.29, -2.06]}}, "lone_adatom": {"binding_against_the_free_atom_eV": {"r²SCAN+rVV10": 0.19, "PBEsol": 0.09, "rev-vdW-DF2": 0.16, "HSE06+D3(BJ)": 0.22}, "in_r²SCAN+rVV10": {"each_atom's_nearest_in_the_slab_ang": ["F 2.97"], "heights_over_the_clean_slab's_highest_atom_but_H_ang": [1.35], "largest_move_of_a_slab_atom_but_H_ang": 0.04, "bader_charge_e": 0.09, "atoms'_Hirshfeld_moments_muB": [4.0], "moment_of_the_cell_muB": 4.0, "highest_filled_and_lowest_empty_level_on_the_mesh_from_the_vacuum_eV": [-4.61, -3.46]}}, "free_atom's_unpaired_electrons": {"r²SCAN+rVV10": 4.0, "PBEsol": 4.0, "rev-vdW-DF2": 4.0, "HSE06+D3(BJ)": 4.0}, "bulk_metal_cohesive_energy_eV": {"r²SCAN+rVV10": 4.88, "PBEsol": 5.66, "rev-vdW-DF2": 5.03}, "clean_slab_in_r²SCAN+rVV10": {"band_edges_from_the_vacuum_on_a_2x2_mesh_through_Gamma_eV": [-9.39, -2.32]}, "other_runs": "Those of the lone adatom, the clean slab and the other references are in this pair's record of two atoms, and each smaller cluster's in its own.", "notes_on_the_results": {"doubts": ["With 2, 3, 4 and 5 Fe a reacted structure lies lower in r²SCAN+rVV10, so the intact ones that the energies use are only metastable.", "The program questioned the state or energy of the heaped cluster in HSE06+D3(BJ) (dispersion_reference_change)."]}, "run_times": ["relaxations with a learned potential, and not DFT, 4 runs (110 atoms): 3 to 42 s each on one shared H100.", "search for a cluster's structures on the learned potential PET-MAD-S v1.6.0 (110 atoms): 1,031 s on 8 vCPUs (AMD EPYC).", "search for a cluster's structures on the learned potential PET-OMat-S v1.0.0 (110 atoms): 584 s on 8 vCPUs (AMD EPYC).", "r²SCAN+rVV10 points of a first look at a cluster (first steps chosen on PET-OMat-S v1.0.0, corrected to them), in the DFT code, 20 runs (110 atoms): 208 to 1,351 s each on 8 vCPUs (AMD EPYC, Intel Xeon).", "r²SCAN+rVV10 points of a first look at a cluster, in the DFT code, 4 runs (110 atoms): 115 to 602 s each on 8 vCPUs (AMD EPYC, Intel Xeon).", "r²SCAN+rVV10 points of a first look at a cluster (first steps chosen on PET-MAD-S v1.6.0, corrected to them), in the DFT code, 11 runs (110 atoms): 152 to 478 s each on 8 vCPUs (AMD EPYC, Intel Xeon).", "r²SCAN+rVV10 points that relax a cluster (first steps chosen on PET-OMat-S v1.0.0, corrected to them), in the DFT code, 7 runs (110 atoms): 1,409 to 6,030 s each on 8 vCPUs (AMD EPYC, Intel Xeon).", "r²SCAN+rVV10 points that relax a cluster, in the DFT code, 3 runs (110 atoms): 286 to 988 s each on 8 vCPUs (AMD EPYC, Intel Xeon).", "r²SCAN+rVV10 points that relax a cluster (first steps chosen on PET-MAD-S v1.6.0, corrected to them), in the DFT code, 5 runs (110 atoms): 858 to 4,053 s each on 8 vCPUs (AMD EPYC, Intel Xeon).", "r²SCAN+rVV10 points that relax a cluster, with the search for lower states, in the DFT code, 3 runs (110 atoms): 630 to 2,043 s each on 16 vCPUs (AMD EPYC, Intel Xeon).", "r²SCAN+rVV10 points that relax a cluster, with the search for lower states (first steps chosen on PET-OMat-S v1.0.0, corrected to them), in the DFT code (110 atoms): 1,943 s on 16 vCPUs (AMD EPYC).", "search for a cluster's structures at the lone adatom's depth, on the learned potential PET-MAD-S v1.6.0 (110 atoms): 257 s on 16 vCPUs (Intel Xeon).", "search for a cluster's structures at the lone adatom's depth, on the learned potential PET-OMat-S v1.0.0 (110 atoms): 218 s on 16 vCPUs (Intel Xeon).", "PBEsol points that relax a cluster, with the search for lower states, in the DFT code (110 atoms): 370 s on 16 vCPUs (AMD EPYC).", "rev-vdW-DF2 points that relax a cluster, with the search for lower states, in the DFT code (110 atoms): 1,023 s on 16 vCPUs (Intel Xeon).", "HSE06+D3(BJ) single point of a cluster on its slab, with the search for lower states, in the DFT code (110 atoms): 249 s on one H100.", "r²SCAN+rVV10 single points of a cluster lifted off its slab, with the search for lower states, in the DFT code (6 atoms): 910 s on 8 vCPUs (Intel Xeon)."]}